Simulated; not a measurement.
{"series": "Reactions of GeH2Cl2 in the gas: exchange at Ge–Cl", "what_changes": "the other molecule", "about": "These values are gathered from the members' own records, and the series may have further members that aren't given here. A pair of members is compared in the methods that have both. The methods disagree on it if two put it in opposite orders, each by more than any stated margin, and it's otherwise too close to tell if one is within that margin. Signs are counted likewise. A percentage is null where the mean size is within the margin. Agreement between methods doesn't show that they're right.", "quantities": [{"quantity": "the reaction's enthalpy at 298 K, in kJ/mol", "methods_and_checks": ["Single points in def2-TZVPD in PySCF, on ωB97X-D3(BJ) structures (or in a few cases ωB97X-V's) that the learned potential OrbMol-v2 proposed, with harmonic thermal terms. Each is one reaction of free molecules in the gas, which was listed by rule, and the pair may react faster in another way. Against measurements on small molecules, ωB97M-V missed three of our five marks. Its reaction enthalpies are off by 7 kJ/mol on average (8%) in 27 cases with no transition metal, which passed, and by 20 (24%) in 14 with one, which missed. Its 16 rates of abstraction are off threefold on average, which passed. Its 12 other rates are off twentyfold, and their changes between like cases by 106%, which missed. The worst are its only two of transition metals: Ti(NMe2)4 with NH3 is ten million times too slow, for no known reason, and Fe(CO)4 with H2, which changes spin, 20,000 times too fast. Its 20 activation energies are off by 7 kJ/mol (42%), which missed. In that order CCSD(T), which lacks that Ti case, is off by 6%, 16%, elevenfold, eightfold and 21%. Four more cases have no calculated rate. Nearly all the rates are of silanes and germanes, and none is of Mo, W, Ru, Rh or Ir, nor of an exchange between centres, a silylation, an addition to an oxo or a transfer of O."], "members": [{"member": "GeH2Cl2 + AlH3 → GeH3Cl + AlH2Cl", "note": "Its own record has doubts.", "ωB97M-V": -93.8, "PW6B95-D3(BJ)": -93.2, "PBE0-D3(BJ)": -92.6, "r²SCAN-D4": -96.3}, {"member": "GeH2Cl2 + BH3 → GeH3Cl + BH2Cl", "ωB97M-V": -29.5, "PW6B95-D3(BJ)": -31.5, "PBE0-D3(BJ)": -32.4, "r²SCAN-D4": -32.3}, {"member": "GeH2Cl2 + H2 → GeH3Cl + HCl", "ωB97M-V": 57.0, "PW6B95-D3(BJ)": 60.2, "PBE0-D3(BJ)": 56.9, "r²SCAN-D4": 62.7}, {"member": "GeH2Cl2 + SiH4 → GeH3Cl + SiH3Cl", "ωB97M-V": -17.5, "PW6B95-D3(BJ)": -15.9, "PBE0-D3(BJ)": -16.2, "r²SCAN-D4": -16.2}], "agreement": {"margin": 4.0, "all methods": {"on_each_member's_sign": {"agree": 4, "disagree": 0}, "on_each_pair's_order": {"agree": 6, "disagree": 0}}, "PW6B95-D3(BJ) against ωB97M-V": {"on_each_member's_sign": {"agree": 4, "disagree": 0}, "on_each_pair's_order": {"agree": 6, "disagree": 0}, "mean_difference": 0.85, "mean_absolute_difference_as_percent_of_the_mean_size": 3.7, "mean_absolute_difference_in_changes_between_members_as_percent_of_their_mean_size": 3.6}, "PBE0-D3(BJ) against ωB97M-V": {"on_each_member's_sign": {"agree": 4, "disagree": 0}, "on_each_pair's_order": {"agree": 6, "disagree": 0}, "mean_difference": -0.125, "mean_absolute_difference_as_percent_of_the_mean_size": 2.8, "mean_absolute_difference_in_changes_between_members_as_percent_of_their_mean_size": 3.0}, "r²SCAN-D4 against ωB97M-V": {"on_each_member's_sign": {"agree": 4, "disagree": 0}, "on_each_pair's_order": {"agree": 6, "disagree": 0}, "mean_difference": 0.425, "mean_absolute_difference_as_percent_of_the_mean_size": 6.2, "mean_absolute_difference_in_changes_between_members_as_percent_of_their_mean_size": 6.3}}}, {"quantity": "the enthalpy of the fastest path's highest saddle over the free reactants at 298 K, in kJ/mol", "methods_and_checks": ["Single points in def2-TZVPD in PySCF, on ωB97X-D3(BJ) structures (or in a few cases ωB97X-V's) that the learned potential OrbMol-v2 proposed, with harmonic thermal terms. Each is one reaction of free molecules in the gas, which was listed by rule, and the pair may react faster in another way. Against measurements on small molecules, ωB97M-V missed three of our five marks. Its reaction enthalpies are off by 7 kJ/mol on average (8%) in 27 cases with no transition metal, which passed, and by 20 (24%) in 14 with one, which missed. Its 16 rates of abstraction are off threefold on average, which passed. Its 12 other rates are off twentyfold, and their changes between like cases by 106%, which missed. The worst are its only two of transition metals: Ti(NMe2)4 with NH3 is ten million times too slow, for no known reason, and Fe(CO)4 with H2, which changes spin, 20,000 times too fast. Its 20 activation energies are off by 7 kJ/mol (42%), which missed. In that order CCSD(T), which lacks that Ti case, is off by 6%, 16%, elevenfold, eightfold and 21%. Four more cases have no calculated rate. Nearly all the rates are of silanes and germanes, and none is of Mo, W, Ru, Rh or Ir, nor of an exchange between centres, a silylation, an addition to an oxo or a transfer of O."], "members": [{"member": "GeH2Cl2 + AlH3 → GeH3Cl + AlH2Cl", "note": "Its own record has doubts.", "ωB97M-V": -11.0, "PW6B95-D3(BJ)": -21.0, "PBE0-D3(BJ)": -23.6, "r²SCAN-D4": -26.9}, {"member": "GeH2Cl2 + BH3 → GeH3Cl + BH2Cl", "ωB97M-V": 34.6, "PW6B95-D3(BJ)": 22.1, "PBE0-D3(BJ)": 15.2, "r²SCAN-D4": 17.7}, {"member": "GeH2Cl2 + H2 → GeH3Cl + HCl", "ωB97M-V": 206.0, "PW6B95-D3(BJ)": 199.9, "PBE0-D3(BJ)": 188.3, "r²SCAN-D4": 189.3}, {"member": "GeH2Cl2 + SiH4 → GeH3Cl + SiH3Cl", "ωB97M-V": 159.8, "PW6B95-D3(BJ)": 150.9, "PBE0-D3(BJ)": 146.4, "r²SCAN-D4": 148.6}], "agreement": {"margin": 4.0, "all methods": {"on_each_member's_sign": {"agree": 4, "disagree": 0}, "on_each_pair's_order": {"agree": 6, "disagree": 0}}, "PW6B95-D3(BJ) against ωB97M-V": {"on_each_member's_sign": {"agree": 4, "disagree": 0}, "on_each_pair's_order": {"agree": 6, "disagree": 0}, "mean_difference": -9.38, "mean_absolute_difference_as_percent_of_the_mean_size": 9.1, "mean_absolute_difference_in_changes_between_members_as_percent_of_their_mean_size": 2.6}, "PBE0-D3(BJ) against ωB97M-V": {"on_each_member's_sign": {"agree": 4, "disagree": 0}, "on_each_pair's_order": {"agree": 6, "disagree": 0}, "mean_difference": -15.8, "mean_absolute_difference_as_percent_of_the_mean_size": 15.3, "mean_absolute_difference_in_changes_between_members_as_percent_of_their_mean_size": 3.2}, "r²SCAN-D4 against ωB97M-V": {"on_each_member's_sign": {"agree": 4, "disagree": 0}, "on_each_pair's_order": {"agree": 6, "disagree": 0}, "mean_difference": -15.2, "mean_absolute_difference_as_percent_of_the_mean_size": 14.8, "mean_absolute_difference_in_changes_between_members_as_percent_of_their_mean_size": 2.3}}}]}